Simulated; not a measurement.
{"formula": "RuAs3O9", "space_group": "P-1", "property": "effective masses", "method": {"name": "r²SCAN without spin–orbit coupling or phonons, as the bare bands' conductivity masses, averaged over each edge's carriers at 300 K", "program": "The DFT code and BoltzTraP2 26.3.1"}, "notes": ["A carrier's mass is the harmonic mean over directions.", "The distance to the next band is the least at one k-point, among the states within 0.1 eV of the edge.", "A density-of-states mass is that of one band with both spins which would hold as many carriers.", "The moments are held in their order, which a real crystal may have lost at 300 K. Another order, even of nearly the same energy, can halve or double a heavy mass.", "Values are capped at 50 mₑ. A heavier mass is only rough, and the interpolation's noise can make it far too light.", "Coordinates of k are in the reciprocal axes of the conventional cell.", "The remaining notes are on the crystal's structure and ground state.", "r²SCAN can choose the wrong magnetic order, or give one to a crystal that really has none."], "caution": "Some of these results are doubtful; see the notes after them.", "structure": {"cell": {"a": 5.264, "b": 7.535, "c": 10.504, "alpha": 97.38, "beta": 92.92, "gamma": 92.53}, "sites": [["Ru", "1a", 0, 0, 0], ["Ru", "1g", 0, 0.5, 0.5], ["As", "2i", 0.2295, 0.3102, 0.2285], ["As", "2i", 0.4657, 0.039, 0.8212], ["As", "2i", 0.4931, 0.3403, 0.6361], ["O", "2i", 0.0727, 0.2544, 0.0871], ["O", "2i", 0.0679, 0.3006, 0.3595], ["O", "2i", 0.1569, 0.0669, 0.841], ["O", "2i", 0.1786, 0.3648, 0.6281], ["O", "2i", 0.3286, 0.8834, 0.058], ["O", "2i", 0.3384, 0.6486, 0.4917], ["O", "2i", 0.3695, 0.5238, 0.2259], ["O", "2i", 0.4603, 0.8702, 0.3185], ["O", "2i", 0.5005, 0.1851, 0.2379]], "relaxed_in": "r²SCAN", "starting_structure": "a guess, made by putting other elements into another crystal's structure, and relaxing or resizing it with learned potentials"}, "values": {"electron_mass_mₑ": 18, "electron_masses_by_direction_mₑ": {"at 3° from a": 8.7, "at 8° from [011]": 22, "at 18° from [01−1]": "over 50"}, "electron_density_of_states_mass_mₑ": 7.7, "effective_density_of_conduction_states_at_300_K_per_cm3": 5.3e+20, "conduction_bottom_at": "Γ", "distance_to_the_next_conduction_band_of_its_spin_eV": 0.53, "distance_to_the_conduction_bottom_of_the_other_spin_eV": 0.03, "hole_mass_mₑ": 8.6, "hole_masses_by_direction_mₑ": {"along a": 3.0, "at 8° from [01−1]": "over 50", "at 26° from the normal to the ac plane": "over 50"}, "hole_density_of_states_mass_mₑ": 6.9, "effective_density_of_valence_states_at_300_K_per_cm3": 4.5e+20, "valence_top_at": "zone-boundary point k = (0.5, −0.5, 0.5)", "distance_to_the_next_valence_band_of_its_spin_eV": 0.26, "distance_to_the_valence_top_of_the_other_spin_eV": 0.04}, "ground_state": {"method": "r²SCAN", "program": "dft", "energy_above_hull_meV_per_atom": 67, "magnetic_order": "ferrimagnetic"}, "notes_on_the_results": {"notes": ["Electrons, whose edge lies at Γ: 8.73 mₑ at 3° from a, 22.2 at 8° from [011] and 190 at 18° from [01−1], with a harmonic mean of 18.2. Their density-of-states mass, that of one band with both spins which would hold as many carriers as all their valleys do, is 7.68 mₑ. At the edge's own wavevector, the next band of its spin lies 0.55 eV higher. Among the states within 0.1 eV of the edge, that vertical distance falls to about 0.53 eV. The other spin's edge lies about 0.03 eV higher.", "Holes, whose edge lies at the zone-boundary point k = (0.5, −0.5, 0.5): 2.99 mₑ along a, 72 at 8° from [01−1] and 420 at 26° from the normal to the ac plane, with a harmonic mean of 8.57. Their density-of-states mass, that of one band with both spins which would hold as many carriers as all their valleys do, is 6.86 mₑ. At the edge's own wavevector, the next band of its spin lies 0.37 eV lower. Among the states within 0.1 eV of the edge, that vertical distance falls to about 0.26 eV. The other spin's edge lies about 0.04 eV lower.", "The gap of these bands, 0.84 eV, is well under HSE06's, 2.48, so their edges may be other states than the real ones, or have other shapes.", "The remaining notes are on the crystal's structure and ground state.", "Its opposed Ru moments are equal, as in an antiferromagnet, and it counts as ferrimagnetic only because no symmetry relates their sites.", "Without a U, the gap in r²SCAN of a compound with moments on an open d shell can be several times too narrow.", "The ground state leaves out spin–orbit coupling, which is strong on Ru, and can change or remove the moments, and with them the order and any gap."], "on_the_method": {"known_error": "We have no test on magnets or on bands as narrow as its electrons' and holes', whose masses depend strongly on the functional, and whose real carriers often hop as small polarons."}}, "run_times": {"this_property": ["r²SCAN single point with band energies, 4 runs (26 atoms, 108 k-points, spin-polarised): from 49 s (bands at 71 k-points) to 2.4 min (bands at 320 k-points) on 16 vCPUs (AMD EPYC), summing to 6.2 min.", "BoltzTraP2, band interpolation and Boltzmann transport (26 atoms, 8 bands, 322 irreducible k-points): 5 s on 4 vCPUs (AMD EPYC).", "Together these used 1.7 vCPU-hours."]}}